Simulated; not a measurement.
{"formula": "GdUIr2", "space_group": "P2_1/m", "property": "orbital make-up of the electronic states", "method": {"name": "r²SCAN, with Löwdin's projections of the states", "program": "our DFT code", "known_error": "In our tests on 61 crystals, our DFT code and VASP agreed within 0.05 eV on a centre and 1 point on a share nine times in ten, but another choice of orbitals often changes a share by 10 to 60% of itself, and typically moves a centre by 0.1 eV, or by 0.3 for an early metal's d and 0.7 for a metal's p."}, "notes": ["Our DFT code projects the states on free atoms' orbitals, made orthogonal by Löwdin's method, and our own script averages over energy, so counts and shares are approximate.", "A shell's centre is the mean energy of the middle 80% of its filled states, over all its element's atoms, and its marks are the means around their 10% and 90% points. Its count includes its share of the bonds, so a formally empty shell has one too.", "r²SCAN puts Gd's filled 4f states about 3 eV too high, and its empty ones too low.", "Energies are from the Fermi level, and states are counted down to −12 eV, or −17 for Gd 5d and U 6d. A shell may have gaps between its marks, so its centre is a mean and needn't be a level. Weight in a distant band can pull a mark far out, and the centre too.", "In reality the 5f states of U are much changed by spin–orbit coupling and by correlation, which are left out, so their figures are only a rough guide.", "Densities of states are of both spins, and are converged to about 5%, except beside narrow peaks and in dips. Those at the Fermi level are averaged over about 0.1 eV, so beside a steep edge they take in its tail.", "The rest of the states lies in shells that aren't named, such as most elements' outer s, or in no orbital, as between the atoms. Most metals' empty p shells aren't projected on, so their neighbours' counts and shares take in part of that weight.", "The d shells of Gd and U are wide enough to take in part of the neighbours' states, so their weight in the filled states and at the Fermi level can be too high.", "These states are calculated without spin–orbit coupling, which would split Gd 4f and Ir 5d.", "The remaining notes are on the crystal's structure and ground state.", "A partly filled 5f shell has several states in r²SCAN, and a calculation can end in one that is up to 0.1 eV per atom above the lowest, with another gap and another ranking of the magnetic orders. In our tests, r²SCAN's volumes for metals with moments on uranium ran from 4% too small to 7% too large.", "DFT can miss strong correlation in the 5f bands of uranium, so the real states at the Fermi level may be quite different.", "r²SCAN can give a metal moments that are too large, or that the real one lacks, and can choose the wrong order."], "caution": "The crystal's structure or ground state is in some doubt; see the notes after the results.", "structure": {"cell": {"a": 5.836, "b": 4.081, "c": 7.619, "beta": 108.99}, "sites": [["Gd", "2e", 0.2249, 0.25, 0.434], ["U", "2e", 0.2167, 0.25, 0.9269], ["Ir", "2e", 0.6769, 0.25, 0.271], ["Ir", "2e", 0.6981, 0.25, 0.8201]], "relaxed_in": "r²SCAN", "starting_structure": "a guess, made by putting other elements into another crystal's structure, and relaxing or resizing it with learned potentials"}, "values": {"filled_shells": {"Gd 5d": {"electrons_per_atom": 2.0, "centre_eV": -2.54, "lower_mark_eV": -4.7, "upper_mark_eV": -0.5}, "Gd 4f": {"electrons_per_atom": 7.1, "centre_eV": -5.02, "lower_mark_eV": -5.1, "upper_mark_eV": -4.9}, "U 6d": {"electrons_per_atom": 2.9, "centre_eV": -3.25, "lower_mark_eV": -5.0, "upper_mark_eV": -0.8}, "U 5f": {"electrons_per_atom": 2.8, "centre_eV": -1.21, "lower_mark_eV": -3.4, "upper_mark_eV": -0.2}, "Ir 5d": {"electrons_per_atom": 7.9, "centre_eV": -2.93, "lower_mark_eV": -4.4, "upper_mark_eV": -1.6}}, "states_at_the_fermi_level_per_eV_per_atom": 0.67, "mean_states_per_eV_per_atom_in_ranges_from_the_fermi_level": {"−1.5 to 0 eV": 0.73, "−0.3 to 0 eV": 0.78, "0 to 0.3 eV": 0.83, "0 to 1.5 eV": 1.4}, "shares_at_the_fermi_level_percent": {"U 5f": 42, "U 6d": 18, "Gd 5d": 17, "Ir 5d": 10, "Gd 4f": 1, "the rest": 13}, "states_at_the_fermi_level_per_eV_per_atom_of_its_element": {"Gd 5d": 0.45, "Gd 4f": 0.026, "U 6d": 0.48, "U 5f": 1.13, "Ir 5d": 0.14}}, "ground_state": {"method": "r²SCAN", "program": "our DFT code", "energy_above_hull_meV_per_atom": 0, "magnetic_order": "ferromagnetic", "kind_of_order_is_decided_in_this_method": false}, "notes_on_the_results": {"notes": ["Within 1.5 eV of the Fermi level the density of states, per eV and atom and averaged over about 0.1 eV, is highest (2.44) at the upper end of that range. Within 1.5 eV of the Fermi level it is lowest (0.28) at −0.90 eV.", "The remaining notes are on the crystal's structure and ground state.", "The ground state's moments on uranium are the spins alone, without the orbital moments that spin–orbit coupling brings. The real moments on uranium, and their order, may be quite different, and in many such metals they vanish.", "The magnetic order is undecided, since the lowest states are too close to rank with confidence.", "Spin–orbit coupling takes the ground state's density of states at the Fermi level from 0.67 to 0.82 per eV per atom."]}, "run_times": {"this_property": ["Our DFT code, r²SCAN single point with density of states (8 atoms, 315 k-points, 1,728-point k-mesh for the density of states, spin-polarised): 3.4 min on 16 vCPUs (Intel Xeon)."]}}